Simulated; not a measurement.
{"series": "Adsorption of single atoms on β-Si₃N₄(0001) with 6.0 Cl and 6.0 NH per nm²", "what_changes": "the element", "about": "These values are gathered from the members' own records, and the series may have further members that aren't given here. A pair of members is compared in the methods that have both. The methods disagree on it if two put it in opposite orders, each by more than any stated margin, and it's otherwise too close to tell if one is within that margin. Signs are counted likewise. A percentage is null where the mean size is within the margin. Agreement between methods doesn't show that they're right.", "quantities": [{"quantity": "adsorption energy, in eV", "methods_and_checks": ["Plane-wave PAW DFT, with one adsorbate in a periodic slab's cell. A learned potential proposed the poses, r²SCAN+rVV10 relaxed the best, and the other functionals took its lowest structure, which they relaxed again on metals and left as it was elsewhere, so another form may be lower in them. Each value is for the lowest structure found in which the adsorbate stays whole, counted from the clean slab and the free adsorbate, and is negative for binding. A member that reacted in every start, or in effect in its lowest structure, is missing. Reactions weren't searched for and no barrier was calculated, so a member with no remark on a lower product may be only metastable too. Members can also differ in their cell, as each one's coverage shows, and unlike surfaces in their slab's thickness and in how fully they're ended."], "members": [{"member": "H", "note": "0.7 per nm²; no bond to the surface; its class is unchecked against measurements", "r²SCAN+rVV10": -0.08, "rev-vdW-DF2": -0.07, "RPBE-D3": -0.04, "HSE06-D3": 0.01, "ωB97M-V": 0.1}, {"member": "N", "note": "0.7 per nm²; N bonded to the surface's Si at 1.70 Å, with 1 Si–N bond of the slab opened, reaching below the outermost atoms; the search also met a lower product of a reaction, at -1.64 eV in r²SCAN+rVV10; its class is unchecked against measurements", "r²SCAN+rVV10": -1.03, "rev-vdW-DF2": -1.44, "RPBE-D3": -1.21, "HSE06-D3": -1.12, "ωB97M-V": -0.95}, {"member": "O", "note": "0.7 per nm²; O bonded to the surface's Si at 1.64 Å, with 1 Si–N bond of the slab opened, reaching below the outermost atoms; the search also met a lower product of a reaction, at -2.74 eV in r²SCAN+rVV10; its class is unchecked against measurements", "r²SCAN+rVV10": -2.22, "rev-vdW-DF2": -2.56, "RPBE-D3": -2.12, "HSE06-D3": -2.07, "ωB97M-V": -2.17}, {"member": "Cl", "note": "0.7 per nm²; Cl partly bonded to the surface's Cl at 2.61 Å, hydrogen-bonded; its class is unchecked against measurements", "r²SCAN+rVV10": -0.37, "rev-vdW-DF2": -0.47, "RPBE-D3": -0.3, "HSE06-D3": -0.27, "ωB97M-V": -0.09}], "agreement": {"margin": 0.05, "all methods": {"on_each_member's_sign": {"agree": 3, "disagree": 1}, "on_each_pair's_order": {"agree": 6, "disagree": 0}}, "rev-vdW-DF2 against r²SCAN+rVV10": {"on_each_member's_sign": {"agree": 4, "disagree": 0}, "on_each_pair's_order": {"agree": 6, "disagree": 0}, "mean_difference": -0.21, "mean_absolute_difference_as_percent_of_the_mean_size": 23.2, "mean_absolute_difference_in_changes_between_members_as_percent_of_their_mean_size": 21.2}, "RPBE-D3 against r²SCAN+rVV10": {"on_each_member's_sign": {"agree": 3, "disagree": 0, "too_close_to_tell": 1}, "on_each_pair's_order": {"agree": 6, "disagree": 0}, "mean_difference": 0.0075, "mean_absolute_difference_as_percent_of_the_mean_size": 10.5, "mean_absolute_difference_in_changes_between_members_as_percent_of_their_mean_size": 12.3}, "HSE06-D3 against r²SCAN+rVV10": {"on_each_member's_sign": {"agree": 3, "disagree": 0, "too_close_to_tell": 1}, "on_each_pair's_order": {"agree": 6, "disagree": 0}, "mean_difference": 0.0625, "mean_absolute_difference_as_percent_of_the_mean_size": 11.6, "mean_absolute_difference_in_changes_between_members_as_percent_of_their_mean_size": 10.3}, "ωB97M-V against r²SCAN+rVV10": {"on_each_member's_sign": {"agree": 3, "disagree": 1}, "on_each_pair's_order": {"agree": 6, "disagree": 0}, "mean_difference": 0.148, "mean_absolute_difference_as_percent_of_the_mean_size": 15.9, "mean_absolute_difference_in_changes_between_members_as_percent_of_their_mean_size": 11.2}}}]}